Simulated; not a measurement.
{"step": "Si–O + a free H atom → Si• + H–O", "site": "one of the stack's own Si–O bonds", "place": "0.8 Å into the amorphous SiO₂ from interface 2, amorphous InGaZnO₄ over amorphous SiO₂", "stack": "amorphous SiO₂ on amorphous InGaZnO₄ (model 2)", "series": ["the reactions of one bond (at Si142–O61, one of the stack's own Si–O bonds) in a stack of amorphous SiO₂ on amorphous InGaZnO₄ (model 2), by the reagent"], "model": "The clean cell has 245 atoms and is 11.0 × 11.0 Å in the plane. It repeats 14 Å of amorphous InGaZnO₄ and 13 Å of amorphous SiO₂, with no vacuum. The periodic stack has 14 Å of amorphous InGaZnO₄ and 13 Å of amorphous SiO₂, with two abrupt interfaces and no hydrogen. Both glasses were melted and quenched together, with walls to keep their cations from mixing, on the learned potential NEP89, and then annealed on the learned potential PET-MAD, while a restraint kept the layers from polarising along the normal. This one was chosen from 8 that r²SCAN relaxed, by their energies, gaps, built-in fields and odd coordinations. r²SCAN aged it by keeping whichever of 280 local disturbances lowered it, and relaxed its atoms and its period at a fixed area. It is one model of many possible local structures.", "method": "Plane-wave PAW DFT, with waves that fade out about a cutoff of 510 eV and end at 561, the one k-point (¼, ¼, ¼) and 0.01 eV of Gaussian smearing. A model of springs sketched routes for this step, with its possible partners and the sides from which they meet. PET-MAD and another learned potential followed those, and proposed 4 routes. The meta-GGA r²SCAN took a single point at each one's top, and relaxed the ends of each, with all atoms free in a fixed lattice.", "no_result": "No barrier could be calculated, as no route that was tried had both two stable ends and a converged band.", "each_route_in_r²SCAN": ["Its start had the H atom bonded to the stack, and not free and its end relaxed to the start's bonds, or most of the way.", "Its start had the H atom bonded to the stack, and not free.", "Its start had the H atom bonded to the stack, and not free.", "Its start had the H atom bonded to the stack, and not free."], "what_one_route's_ends_relaxed_to_in_r²SCAN": {"start": [{"atom": "H246", "bonds_angstrom": {"O139": 0.972}}, {"atom": "O61", "bonds_angstrom": {"Si148": 1.678, "Si142": 1.724, "Zn41": 2.158}, "bond_angles_degrees": [103.4, 115.1, 141.2]}, {"atom": "Si142", "bonds_angstrom": {"O83": 1.612, "O176": 1.619, "O64": 1.636, "O61": 1.724}, "bond_angles_degrees": [105.5, 107.5, 107.6, 110.9, 111.0, 113.9]}], "end": [{"atom": "H246", "bonds_angstrom": {"O123": 0.985}}, {"atom": "O61", "bonds_angstrom": {"Si148": 1.671, "Si142": 1.708}, "bond_angles_degrees": [153.2]}, {"atom": "Si142", "bonds_angstrom": {"O83": 1.59, "O176": 1.618, "O64": 1.662, "O61": 1.708}, "bond_angles_degrees": [100.6, 102.6, 111.2, 111.3, 113.4, 116.4]}]}, "run_times": ["r²SCAN relaxation (245 atoms): 64 s on 16 vCPUs (AMD EPYC).", "r²SCAN single point with a search for lower states in the DFT code (245 atoms): 119 s on 16 vCPUs (AMD EPYC).", "sketches of the reaction's routes from a model of springs: 4 s on 2 vCPUs (AMD EPYC).", "searches for saddles and their ends with a learned potential, and not DFT (246 atoms): 68 s on one shared H100.", "r²SCAN single point, 4 runs (246 atoms): 128 to 250 s each on 16 vCPUs (AMD EPYC, Intel Xeon).", "r²SCAN relaxation of a reaction's end in the DFT code, 8 runs (246 atoms): 239 to 763 s each on 16 vCPUs (Intel Xeon).", "search of the reaction's routes with the learned potential PET-MAD (246 atoms): 1,116 s on 16 vCPUs (AMD EPYC)."]}